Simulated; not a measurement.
{"what": "One Ar atom of 50 eV hits α-quartz SiO₂(0001) with 9.7 geminal silanols per nm², after 6.3 exchanges per nm² of OH for Cl, along the normal, as an ion from a plasma would", "aimed_at": "point 1 of an evenly scattered sequence", "series": "Other records change one of the energy, the projectile, the angle, the aim and the surface.", "method": "Born–Oppenheimer dynamics on r²SCAN forces from plane-wave PAW DFT in VASP, at a cutoff of 400 eV, with the PAW files Si_GW, O_GW_new, H_GW, Cl_h and Ar_GW, the Γ point, Gaussian smearing of 0.08 eV and no dipole correction. Our script moved the atoms by velocity Verlet, with a varying time step. The slab was relaxed in r²SCAN, to forces of 0.04 eV/Å, and starts at rest, with no thermal or zero-point motion. The Ar arrives as a neutral atom with 50 eV far from the surface, and stands for an ion that has been neutralised on its way in. The atoms at the slab's back are on weak springs, with friction and a mass of at least 16 daltons, so that they take up the shock as a deep solid would. Atoms over 4.8 Å to the side of the first contact have a weaker friction, which takes up what would have spread sideways, unless the projectile has touched them or they're off their sites. Spin-polarised states are tried as atoms come loose. They're also tried every 70 steps while a bond is broken. If a trial's state is lower, and the atom or group that gains the moment is loose, that gets the difference back as motion, having been pulled back by too high a state. Otherwise the difference is lost. Whatever comes clear of the slab is taken out of the cell, and its energy is corrected for the rest of its way by calculating it and the slab apart. The run ends 60 fs after the last atom had 1 eV or was on its way out, or at a limit of time or steps. It goes on for up to 510 fs after the hardest collision while a halogen, or a projectile heavier than He, is driven in and most of the energy is potential, since it may then rebound. If a bond has changed, an atom other than H is over 2 Å from its place, or the slab has gained or lost an atom, it's then relaxed with its back held, which is a sudden quench.", "surface": "The slab was cut from the bulk crystal, with five planes of Si. Its lowest layers are held at the bulk's places, and their cut bonds are capped with OH. Its top was annealed with the learned potential PET-MAD-S 1.6, and r²SCAN+rVV10 then chose among several forms. The modified layer is the lowest of 8,520 structures that a search on learned potentials tried, of which r²SCAN+rVV10 in our DFT code relaxed and ranked the best. It needn't be the form that a plasma leaves. The cell is Si₃₅Cl₉O₇₅H₁₉, over 144 Å², and 12.1 Å thick. Here only 49 atoms count as its back, and the rest are free. Before the impact, as judged by distance, 8 of the cell's 9 Cl atoms are already bonded to the host (as 6 SiCl and 1 SiCl₂), and these molecules or ions lie loose on it: 1 HCl.", "known_errors": "This is one trajectory, and no yield or mean. The first collision changes smoothly with the aim and the energy, but what leaves and what damage stays can change wholly with a shift of a few tenths of an Å, as a real surface's vibrations would bring. The surface is undamaged, where one under a plasma is soon disordered. The electrons stay in their ground state, so an ion's neutralisation energy and any heating of the electrons are left out. Along the part of its path that lies no more than 1 Å outside the slab, Lindhard and Scharff's formula puts the projectile's loss to them at 4.4 eV (9% of its energy), which is only a rough guide for so slow an atom, and ignores the slab's gap, which should lessen it. The usual cells' sizes and frictions were tested with the learned potential NEP89 and a ZBL repulsion, on 780 impacts of Ar at 25 to 75 eV on 13 surfaces, against cells of about 800 to 1,500 atoms, which for the amorphous ones were wider but no deeper. The projectile's fate was the same in 97%, and the energy that it kept differed by a mean 0.4% of the impact's. Where either cell lost an atom off its top, both lost as many in about 70%. The counts of broken bonds differed by 28% of their mean. This sort of impact hasn't been checked against measurements.", "doubts": ["Some of these results are doubtful; see the notes after them."], "depths": "Depths count down from the host's top, which is the highest atom of its own elements in the slab at rest, outside any loose molecule, and are negative above that. Bonds are judged by distance.", "first_atoms_near_the_line_of_flight_in_r²SCAN": [{"atom": "Cl", "depth_Å": -0.69, "off_the_line_by_Å": 1.52, "bonded_to": "1 Si", "its_shortest_bond_Å": 2.02, "Bader_charge_e": -0.75}, {"atom": "O", "depth_Å": 2.23, "off_the_line_by_Å": 1.33, "bonded_to": "2 Si", "its_shortest_bond_Å": 1.62, "Bader_charge_e": -1.6}, {"atom": "O", "depth_Å": 3.47, "off_the_line_by_Å": 1.99, "bonded_to": "2 Si", "its_shortest_bond_Å": 1.63, "Bader_charge_e": -1.61}, {"atom": "O", "depth_Å": 4.25, "off_the_line_by_Å": 1.8, "bonded_to": "2 Si", "its_shortest_bond_Å": 1.61, "Bader_charge_e": -1.61}], "outcome_in_r²SCAN": "The Ar is still trapped at the end, and once relaxed lies 5.5 Å beneath the host's top, 2.45 Å from the nearest O. Nothing leaves within 447 fs. Once relaxed, the slab's remaining atoms are within 0.8 Å of their places, and no bond between them is broken or new.", "the_trajectory_in_r²SCAN": {"fs": 447, "steps": 321, "the_projectile's_greatest_depth_Å": 6.29, "its_closest_approaches_Å": {"Cl": 1.81, "O": 1.64, "Si": 2.07}, "greatest_kinetic_energy_of_one_of_the_slab's_atoms_eV": {"Si": {"in_the_trajectory": 3.96, "from_a_head-on_collision_of_two_free_atoms": 48.48}, "O": {"in_the_trajectory": 10.15, "from_a_head-on_collision_of_two_free_atoms": 40.84}, "Cl": {"in_the_trajectory": 5.16, "from_a_head-on_collision_of_two_free_atoms": 49.82}, "H": {"in_the_trajectory": 0.29, "from_a_head-on_collision_of_two_free_atoms": 4.8}}, "where_the_energy_is_at_the_end_eV": {"the_motion_of_all_that_left": 0.0, "the_motion_of_all_that_stayed": 9.77, "potential_energy": 12.19, "taken_up_by_friction": 29.09, "lost_by_the_total's_error": -1.04}, "some_steps": {"columns": ["fs", "the projectile's depth, Å", "its kinetic energy, eV", "its nearest atom, Å", "the slab's kinetic energy, eV", "the potential energy, eV"], "rows": [[0.8, -4.05, 50.01, "Cl 3.68", 0.0, -0.01], [5.0, -3.4, 49.95, "Cl 3.10", 0.0, 0.04], [9.2, -2.75, 49.41, "Cl 2.56", 0.0, 0.57], [13.4, -2.11, 46.81, "Cl 2.10", 0.08, 3.09], [17.7, -1.48, 41.12, "Cl 1.83", 0.99, 7.9], [22.2, -0.87, 37.75, "Cl 1.90", 3.81, 8.43], [27.0, -0.27, 37.16, "Cl 2.08", 5.87, 6.95], [31.9, 0.33, 36.34, "Cl 2.12", 7.28, 6.33], [41.8, 1.49, 25.3, "O 1.65", 12.15, 12.53], [49.9, 2.32, 19.85, "Si 2.10", 18.1, 11.98], [104.9, 5.22, 2.0, "O 2.25", 18.81, 27.79], [278.9, 5.44, 0.36, "O 2.56", 14.51, 17.74], [441.3, 6.01, 0.05, "O 2.42", 9.33, 12.87]]}}, "the_hardest_collision": {"about": "The step with the greatest force on the projectile, before anything had left. Its potential energy counts from the slab at rest and the projectile far away, and is a single point in each method on r²SCAN's structures.", "fs": 41.8, "depth_Å": 1.49, "nearest_atom": "O", "distance_Å": 1.65, "r²SCAN_force_eV_per_Å": 23.9, "the_projectile's_kinetic_energy_eV": 25.3, "potential_energy_eV": {"r²SCAN": 12.52, "r²SCAN+rVV10": 12.28, "PBEsol": 11.88, "RPBE": 13.71}, "the_methods'_spread": "1.83 eV, which is 4% of the impact's energy"}, "afterwards": {"about": "The slab was relaxed in r²SCAN to forces of 0.04 eV/Å, which can leave a few tenths of an eV of strain. The lasting energy is that of this slab over the untouched slab's and the free projectile's. The other methods' are single points on r²SCAN's structures.", "lasting_energy_eV (negative is downhill)": {"r²SCAN": 3.7, "r²SCAN+rVV10": 3.53, "PBEsol": 3.48, "RPBE": 4.39}, "methods_on_its_sign": "they agree", "the_projectile's_place": "-1.23 -1.23 -5.53"}, "starting_structure": {"about": "36 atoms at and beneath the first contact, relaxed in r²SCAN. All places are in Cartesian Å, with x and y from the aim, and z from the host's top. The line of flight crosses x = y = 0 at z = 4.69.", "cell": [[6.439, 11.153, 0.0], [-12.878, 0.0, 0.0], [0.0, 0.0, 26.1]], "r²SCAN_gap_on_these_k-points_eV": 6.01, "atoms": ["H -0.08 4.96 1.72", "Cl 0.93 -1.20 0.69", "Cl 4.13 2.69 0.66", "Cl -3.40 -3.86 0.61", "Cl 4.76 -2.01 0.37", "Cl -3.06 -0.65 0.19", "O -0.64 4.49 0.00", "H 5.48 -0.01 -0.07", "Cl -4.13 2.43 -0.12", "Cl 0.77 1.97 -0.19", "H -0.75 5.44 -0.23", "Si 4.97 1.94 -1.06", "Si 0.21 3.67 -1.12", "Si -3.44 0.82 -1.13", "Si -2.49 -4.44 -1.13", "Si 1.79 -4.88 -1.21", "Si 1.27 -1.66 -1.24", "O 1.48 -3.28 -1.25", "O 1.51 4.47 -1.66", "O -1.38 -3.41 -1.67", "O 2.46 -0.73 -1.83", "O -2.06 1.21 -1.86", "O 3.75 1.57 -2.07", "O 0.03 -1.33 -2.23", "O -4.48 0.34 -2.28", "O -0.68 3.38 -2.44", "Si 2.81 0.50 -2.85", "Si -0.92 -2.46 -2.89", "Si -1.70 2.28 -3.02", "O 1.53 1.28 -3.47", "O -2.20 -1.74 -3.54", "O -0.10 -3.27 -4.05", "O 3.58 -0.13 -4.12", "O -1.01 1.50 -4.25", "Si 0.50 1.20 -4.74", "O 0.51 -0.30 -5.33"]}, "notes_on_the_results": {"doubts": ["The total energy rose by up to 1.04 eV (2% of the impact's energy)."]}, "run_times": ["r²SCAN relaxation in VASP (138 atoms): 2,755 s on 32 vCPUs (AMD EPYC).", "single points of a free atom or molecule in VASP, in several spin states (r²SCAN) (1 atoms): 32 s on 16 vCPUs (AMD EPYC).", "a leg of a r²SCAN trajectory in VASP, 3 runs (139 atoms): 2,535 to 7,291 s each on 32 vCPUs (AMD EPYC, Intel Xeon).", "r²SCAN relaxation in VASP, after an impact, 2 runs (139 atoms): 402 to 3,709 s each on 32 vCPUs (AMD EPYC).", "single points in VASP (r²SCAN, r²SCAN+rVV10, PBEsol, RPBE), 3 runs (138 to 139 atoms): 293 to 454 s each on 32 vCPUs (AMD EPYC, Intel Xeon).", "single points of a free atom or molecule in VASP, in several spin states (r²SCAN, r²SCAN+rVV10, PBEsol, RPBE) (1 atoms): 54 s on 16 vCPUs (AMD EPYC).", "r²SCAN single point in VASP, with Bader's charges by critic2 (138 atoms): 158 s on 32 vCPUs (AMD EPYC)."]}